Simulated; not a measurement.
{"subject": "Diffusion of As in place of Si, with one Si vacancy, along the (113) twin boundary of TiSi2 (C54)", "series": ["Vacancies, alone or with a guest, diffusing along the (113) twin boundary of TiSi2 (C54), in which the moving element changes", "Diffusion of As in place of Si, with one Si vacancy, along grain boundaries of TiSi2 (C54), in which the boundary changes"], "method": "Plane-wave PAW r²SCAN, at a cutoff of 390 eV, with no spin–orbit coupling, zero-point energy, tunnelling or entropy. The periodic cell has 144 sites and one defect, 8.3 Å from its images. Its size is fixed, as are the atoms at its second boundary, 14.3 Å away. The perfect crystal's cell has 96 sites, and meshes that are about as dense. A learned potential proposed the defect's forms and the hops between them, some of several atoms at once, within about 4.5 Å of the boundary. An optimiser of ours then relaxed on r²SCAN's forces the forms that might be lowest, and the forms and saddles of the lowest routes, aiming at 0.03 eV/Å, on 5 k-points and with a Gaussian smearing of 0.25 eV. Those runs had no spin. It passed by those of the host's hops that the potential, corrected by the case's DFT results, put about 0.3 eV or more under their route's top. For some lesser hop it found only a path that stays under the route's top, and no saddle. Hops in which atoms pass from site to site in a ring round the cell, or that take an antisite about half its width from the rest of the defect, were left out. Each relaxed hop was traced from end to end, in steps that move no atom by more than about 1 Å, so a short one may have no points but its ends and its top. No frequencies were calculated. Each energy is a single point on 28 k-points, with a search for lower electronic states, extrapolated from a smearing of 0.15 eV. There the program solves a few k-points and interpolates to the rest, and the search's trials take a coarser mesh. The other methods are such single points on r²SCAN's deciding structures, on 28 k-points, scaled to their own volume of TiSi2: PBEsol (330 eV, lengths × 0.996) and RPBE (330 eV, lengths × 1.0114). Lengths, charges and moments are r²SCAN's. A route is a chain of hops that carries As on without end, at least partly along the named direction, and its migration barrier is its highest point over that defect's lowest form. A guest and its vacancy or extra atom travel together, within about half the cell's width, so routes on which they part are left out. Of the host's atoms only Si was sent from site to site, so forms and routes with antisites weren't sought, though any that turned up count. They could raise or lower the barrier. Each migration barrier counts from the lowest state in its own cell, so where the boundary binds the mover it can have a higher one than the crystal and still carry more.", "known_errors": "In random cases without a gap, a second search, twice as hard and on another potential, changed the easiest direction's value by 0.03 eV on average (2% of the mean value), and by over 0.1 eV in 4 of 32, and the other direction's by 0.02 eV on average (1% of the mean value), and by over 0.1 eV in 3 of 32. In tests, mostly of metals' grain boundaries, a new search in a cell of about twice the area changed the easiest direction's value by 0.15 eV on average (8% of the mean value), and by over 0.1 eV in 7 of 12, and the other direction's by 0.13 eV on average (6% of the mean value), and by over 0.1 eV in 3 of 11. One ordered boundary or interface at 0 K isn't a real one, which is more disordered and has many routes. ", "lab_check": "Too few measurements could be compared to pass or fail our migration barriers in conducting compounds. The mean error of r²SCAN was 1.56 eV for 3 loosely measured activation energies of guests in films of TiN (205% of their size, with all of ours too high). Such measurements disagree widely, and a film may have open gaps between its grains.", "clean_boundary": {"method": "r²SCAN", "crystal": "C54", "disorientation_deg": 68.98, "energy_J_m2": 1.369, "excess_volume_A": 0.21, "roomiest_hole_radius_A": 2.13, "roomiest_hole_radius_in_the_bulk_A": 1.74, "repeat_in_coincidence_cells": 1, "found_by": "A search of 7,218 trials on interatomic potentials, ranked by the learned PET-MAD, varied the grains' slide, the boundary's number of atoms and its repeat, at the crystal's composition. r²SCAN relaxed the lowest candidates, and this is the lowest of those that ended soundly, or the simplest that ties with it. Another form lies within 3% of its energy."}, "in_the_perfect_crystal": [{"defect": "As in place of Si, with one Si vacancy", "searched": {"PET-MAD": {"starts": 48, "forms": 20, "paths": 64}, "r²SCAN": {"forms": 6, "paths": 5, "further_tops_looked_at": 2}}, "forms": [{"form": "A", "As": {"neighbours_A": {"Ti": [2.53, 2.56, 2.64, 2.77, 2.8], "Si": [2.6, 2.69, 2.81, 2.91, 3.15, 3.17, 3.22, 3.28]}, "next_atom_beyond_those_A": 4.15, "Voronoi_volume_A3": 15.9, "from_the_nearest_Si_site_A": 0.07, "Bader_charge_e": -0.97}, "emptiest_Si_site_before_it_was_emptied": {"neighbours_A": {"Si": [2.52, 2.52, 2.67, 2.79, 2.79, 3.19, 3.19, 3.19, 3.19], "Ti": [2.55, 2.55, 2.74, 2.74, 2.78]}, "next_atom_beyond_those_A": 4.18, "Voronoi_volume_A3": 13.9}, "nearest_atom_to_that_site_now_A": 2.46, "As_to_that_A": 2.46, "over_the_lowest_form_eV": {"r²SCAN": 0.0}}, {"form": "B", "As": {"neighbours_A": {"Ti": [2.51, 2.55, 2.69, 2.72, 2.84], "Si": [2.53, 2.66, 2.79, 2.93, 3.13]}, "next_atom_beyond_those_A": 3.23, "Voronoi_volume_A3": 15.5, "from_the_nearest_Si_site_A": 0.14, "Bader_charge_e": -1.02}, "emptiest_Si_site_before_it_was_emptied": {"neighbours_A": {"Si": [2.52, 2.52, 2.67, 2.79, 2.79, 3.19, 3.19, 3.19, 3.19], "Ti": [2.55, 2.55, 2.74, 2.74, 2.78]}, "next_atom_beyond_those_A": 4.18, "Voronoi_volume_A3": 13.9}, "nearest_atom_to_that_site_now_A": 2.52, "As_to_that_A": 2.65, "over_the_lowest_form_eV": {"r²SCAN": 0.04}}, {"form": "C", "As": {"neighbours_A": {"Ti": [2.54, 2.54, 2.7, 2.73, 2.78], "Si": [2.59, 2.6, 2.76, 2.88, 2.89, 3.2, 3.22, 3.22, 3.23]}, "next_atom_beyond_those_A": 4.17, "Voronoi_volume_A3": 14.5, "from_the_nearest_Si_site_A": 0.02, "Bader_charge_e": -0.95}, "emptiest_Si_site_before_it_was_emptied": {"neighbours_A": {"Si": [2.52, 2.52, 2.67, 2.79, 2.79, 3.19, 3.19, 3.19, 3.19], "Ti": [2.55, 2.55, 2.74, 2.74, 2.78]}, "next_atom_beyond_those_A": 4.18, "Voronoi_volume_A3": 13.9}, "nearest_atom_to_that_site_now_A": 2.52, "As_to_that_A": 4.74, "over_the_lowest_form_eV": {"r²SCAN": 0.33}}, {"form": "D", "As": {"neighbours_A": {"Ti": [2.53, 2.53, 2.69, 2.7, 2.77], "Si": [2.61, 2.61, 2.73, 2.88, 2.88, 3.22, 3.22, 3.22, 3.22]}, "next_atom_beyond_those_A": 4.18, "Voronoi_volume_A3": 14.4, "from_the_nearest_Si_site_A": 0.01, "Bader_charge_e": -0.96}, "emptiest_Si_site_before_it_was_emptied": {"neighbours_A": {"Si": [2.52, 2.52, 2.67, 2.79, 2.79, 3.19, 3.19, 3.19, 3.19], "Ti": [2.55, 2.55, 2.74, 2.74, 2.78]}, "next_atom_beyond_those_A": 4.18, "Voronoi_volume_A3": 13.9}, "nearest_atom_to_that_site_now_A": 2.51, "As_to_that_A": 5.47, "over_the_lowest_form_eV": {"r²SCAN": 0.33}}], "main_hops": [{"hop": 1, "between_forms": ["B", "B"], "atoms_that_move_A": [["As", 2.52]], "As_at_the_top": {"neighbours_A": {"Si": [2.38, 2.51], "Ti": [2.53, 2.53, 2.56, 2.67]}, "next_atom_beyond_those_A": 3.24, "Voronoi_volume_A3": 17.1, "Bader_charge_e": -1.18}, "top_over_its_two_ends_eV": {"r²SCAN": [0.37, 0.37]}, "top_over_the_lowest_form_eV": {"r²SCAN": 0.41}}, {"hop": 2, "between_forms": ["one that isn't listed", "C"], "atoms_that_move_A": [["Si", 2.59]], "Si_at_the_top": {"neighbours_A": {"Si": [2.3, 2.4], "Ti": [2.5, 2.52, 2.55, 2.71]}, "next_atom_beyond_those_A": 3.16, "Voronoi_volume_A3": 16.7, "Bader_charge_e": -0.75}, "top_over_the_lowest_form_eV": {"r²SCAN": 0.62}}, {"hop": 3, "between_forms": ["D", "C"], "atoms_that_move_A": [["Si", 2.62]], "Si_at_the_top": {"neighbours_A": {"Si": [2.29, 2.4], "Ti": [2.5, 2.52, 2.55, 2.73]}, "next_atom_beyond_those_A": 3.14, "Voronoi_volume_A3": 16.7, "Bader_charge_e": -0.72}, "top_over_its_two_ends_eV": {"r²SCAN": [0.36, 0.37]}, "top_over_the_lowest_form_eV": {"r²SCAN": 0.7}}], "lowest_route_in_any_direction": {"hops_in_a_repeat": 18, "repeat_A": 4.78, "highest_hop": 3, "migration_barrier_eV": {"r²SCAN": 0.7, "PBEsol": 0.78, "RPBE": 0.7}}}], "at_the_boundary": [{"defect": "As in place of Si, with one Si vacancy", "searched": {"PET-MAD": {"starts": 292, "forms": 361, "paths": 834}, "r²SCAN": {"forms": 94, "paths": 63, "further_tops_looked_at": 55}}, "forms": [{"form": "A", "As": {"height_A": 1.02, "neighbours_A": {"Si": [2.56, 2.56, 2.95, 2.98, 3.04], "Ti": [2.63, 2.65, 2.71, 2.89, 3.09]}, "next_atom_beyond_those_A": 3.37, "Voronoi_volume_A3": 16.8, "from_the_nearest_Si_site_A": 0.75, "Bader_charge_e": -0.92}, "emptiest_Si_site_before_it_was_emptied": {"height_A": 0.62, "neighbours_A": {"Si": [2.27, 2.4, 2.59, 2.65, 2.69], "Ti": [2.52, 2.62, 2.8, 2.91]}, "next_atom_beyond_those_A": 2.96, "Voronoi_volume_A3": 13.6}, "nearest_atom_to_that_site_now_A": 1.7, "As_to_that_A": 1.7, "over_the_lowest_form_eV": {"r²SCAN": 0.0}}, {"form": "B", "As": {"height_A": 2.78, "neighbours_A": {"Ti": [2.54, 2.59, 2.65, 2.75, 2.78], "Si": [2.62, 2.66, 2.81, 2.96, 3.13, 3.16, 3.32, 3.33]}, "next_atom_beyond_those_A": 3.82, "Voronoi_volume_A3": 15.7, "from_the_nearest_Si_site_A": 0.24, "Bader_charge_e": -0.98}, "emptiest_Si_site_before_it_was_emptied": {"height_A": 0.62, "neighbours_A": {"Si": [2.27, 2.4, 2.59, 2.65, 2.69], "Ti": [2.52, 2.62, 2.8, 2.91]}, "next_atom_beyond_those_A": 2.96, "Voronoi_volume_A3": 13.6}, "nearest_atom_to_that_site_now_A": 1.75, "As_to_that_A": 2.17, "over_the_lowest_form_eV": {"r²SCAN": 0.04}}, {"form": "C", "As": {"height_A": 0.96, "neighbours_A": {"Si": [2.5, 2.83, 3.03, 3.15, 3.21, 3.24], "Ti": [2.68, 2.69, 2.76, 2.94, 2.99]}, "next_atom_beyond_those_A": 3.29, "Voronoi_volume_A3": 17.7, "from_the_nearest_Si_site_A": 0.04, "Bader_charge_e": -0.85}, "emptiest_Si_site_before_it_was_emptied": {"height_A": 0.62, "neighbours_A": {"Si": [2.27, 2.4, 2.59, 2.65, 2.69], "Ti": [2.52, 2.62, 2.8, 2.91]}, "next_atom_beyond_those_A": 2.96, "Voronoi_volume_A3": 13.6}, "nearest_atom_to_that_site_now_A": 1.44, "As_to_that_A": 2.57, "host_atoms_well_off_their_sites": 2, "over_the_lowest_form_eV": {"r²SCAN": 0.04}}, {"form": "D", "As": {"height_A": 0.83, "neighbours_A": {"Si": [2.67, 2.84, 2.96, 2.98, 3.21, 3.27, 3.3, 3.31], "Ti": [2.75, 2.8, 2.81, 2.82, 2.91]}, "next_atom_beyond_those_A": 3.48, "Voronoi_volume_A3": 17.9, "from_the_nearest_Si_site_A": 0.25, "Bader_charge_e": -0.81}, "emptiest_Si_site_before_it_was_emptied": {"height_A": 0.62, "neighbours_A": {"Si": [2.27, 2.4, 2.59, 2.65, 2.69], "Ti": [2.52, 2.62, 2.8, 2.91]}, "next_atom_beyond_those_A": 2.96, "Voronoi_volume_A3": 13.6}, "nearest_atom_to_that_site_now_A": 1.84, "As_to_that_A": 2.46, "host_atoms_well_off_their_sites": 2, "over_the_lowest_form_eV": {"r²SCAN": 0.1}}, {"form": "E", "As": {"height_A": 0.49, "neighbours_A": {"Si": [2.44, 2.5, 2.86, 2.9], "Ti": [2.48, 2.55, 2.63, 2.81]}, "next_atom_beyond_those_A": 3.38, "Voronoi_volume_A3": 16.3, "from_the_nearest_Si_site_A": 0.51, "Bader_charge_e": -1.08}, "emptiest_Si_site_before_it_was_emptied": {"height_A": 0.62, "neighbours_A": {"Si": [2.27, 2.4, 2.59, 2.65, 2.69], "Ti": [2.52, 2.62, 2.8, 2.91]}, "next_atom_beyond_those_A": 2.96, "Voronoi_volume_A3": 13.6}, "nearest_atom_to_that_site_now_A": 1.66, "As_to_that_A": 5.0, "host_atoms_well_off_their_sites": 2, "over_the_lowest_form_eV": {"r²SCAN": 0.51}}, {"form": "F", "As": {"height_A": 1.02, "neighbours_A": {"Si": [2.6, 2.71, 2.86, 2.92, 3.13, 3.25, 3.27, 3.31, 3.32, 3.35], "Ti": [2.64, 2.69, 2.7, 2.84, 2.98]}, "next_atom_beyond_those_A": 3.76, "Voronoi_volume_A3": 16.5, "from_the_nearest_Si_site_A": 0.05, "Bader_charge_e": -0.88}, "emptiest_Si_site_before_it_was_emptied": {"height_A": 2.15, "neighbours_A": {"Ti": [2.51, 2.56, 2.7, 2.74, 2.78], "Si": [2.54, 2.54, 2.77, 2.78, 3.14, 3.17, 3.19, 3.21, 3.28]}, "next_atom_beyond_those_A": 3.75, "Voronoi_volume_A3": 14.6}, "nearest_atom_to_that_site_now_A": 1.56, "As_to_that_A": 3.17, "host_atoms_well_off_their_sites": 1, "over_the_lowest_form_eV": {"r²SCAN": 0.58}}, {"form": "G", "As": {"height_A": 2.09, "neighbours_A": {"Ti": [2.59, 2.6, 2.65, 2.78, 2.88], "Si": [2.66, 2.69, 2.78, 2.8, 3.06, 3.13, 3.31, 3.32]}, "next_atom_beyond_those_A": 4.08, "Voronoi_volume_A3": 16.4, "from_the_nearest_Si_site_A": 0.1, "Bader_charge_e": -0.94}, "emptiest_Si_site_before_it_was_emptied": {"height_A": 0.99, "neighbours_A": {"Si": [2.53, 2.59, 2.69, 2.9, 3.1, 3.1, 3.14], "Ti": [2.66, 2.68, 2.73, 2.91, 3.15]}, "next_atom_beyond_those_A": 3.35, "Voronoi_volume_A3": 15.9}, "nearest_atom_to_that_site_now_A": 2.44, "As_to_that_A": 2.44, "over_the_lowest_form_eV": {"r²SCAN": 0.66}}, {"form": "H", "As": {"height_A": 0.85, "neighbours_A": {"Ti": [2.61, 2.79, 2.8, 2.88, 3.02], "Si": [2.69, 2.76, 2.89, 2.98, 3.11, 3.26, 3.27]}, "next_atom_beyond_those_A": 3.43, "Voronoi_volume_A3": 17.6, "from_the_nearest_Si_site_A": 0.15, "Bader_charge_e": -0.81}, "emptiest_Si_site_before_it_was_emptied": {"height_A": 2.13, "neighbours_A": {"Si": [2.53, 2.53, 2.55, 2.69, 2.81, 2.96, 3.14, 3.25, 3.26], "Ti": [2.57, 2.63, 2.67, 2.8, 2.82]}, "next_atom_beyond_those_A": 4.14, "Voronoi_volume_A3": 13.8}, "nearest_atom_to_that_site_now_A": 1.48, "As_to_that_A": 2.64, "host_atoms_well_off_their_sites": 1, "over_the_lowest_form_eV": {"r²SCAN": 0.85}}, {"form": "I", "As": {"height_A": 0.85, "neighbours_A": {"Si": [2.47, 2.71, 2.99, 3.02], "Ti": [2.5, 2.55, 2.57, 2.61, 2.68]}, "next_atom_beyond_those_A": 3.48, "Voronoi_volume_A3": 16.0, "from_the_nearest_Si_site_A": 0.17, "Bader_charge_e": -1.25}, "emptiest_Si_site_before_it_was_emptied": {"height_A": 2.13, "neighbours_A": {"Si": [2.53, 2.53, 2.55, 2.69, 2.81, 2.96, 3.14, 3.25, 3.26], "Ti": [2.57, 2.63, 2.67, 2.8, 2.82]}, "next_atom_beyond_those_A": 4.14, "Voronoi_volume_A3": 13.8}, "nearest_atom_to_that_site_now_A": 2.37, "As_to_that_A": 2.37, "over_the_lowest_form_eV": {"r²SCAN": 0.99}}, {"form": "J", "As": {"height_A": 1.11, "neighbours_A": {"Si": [2.59, 2.82, 2.85, 2.87, 2.9, 3.22], "Ti": [2.59, 2.65, 2.78, 2.79, 3.04]}, "next_atom_beyond_those_A": 3.24, "Voronoi_volume_A3": 16.0, "from_the_nearest_Si_site_A": 0.13, "Bader_charge_e": -0.83}, "emptiest_Si_site_before_it_was_emptied": {"height_A": 1.64, "neighbours_A": {"Si": [2.27, 2.42, 2.54, 2.7, 2.78, 2.91], "Ti": [2.45, 2.59, 2.73]}, "next_atom_beyond_those_A": 2.96, "Voronoi_volume_A3": 13.6}, "nearest_atom_to_that_site_now_A": 1.62, "As_to_that_A": 3.91, "host_atoms_well_off_their_sites": 2, "over_the_lowest_form_eV": {"r²SCAN": 1.02}}, {"form": "K", "As": {"height_A": 0.85, "neighbours_A": {"Si": [2.47, 2.69, 3.02, 3.03], "Ti": [2.49, 2.56, 2.62, 2.64, 2.64]}, "next_atom_beyond_those_A": 3.48, "Voronoi_volume_A3": 15.9, "from_the_nearest_Si_site_A": 0.15, "Bader_charge_e": -1.24}, "emptiest_Si_site_before_it_was_emptied": {"height_A": 2.13, "neighbours_A": {"Si": [2.53, 2.53, 2.55, 2.69, 2.81, 2.96, 3.14, 3.25, 3.26], "Ti": [2.57, 2.63, 2.67, 2.8, 2.82]}, "next_atom_beyond_those_A": 4.14, "Voronoi_volume_A3": 13.8}, "nearest_atom_to_that_site_now_A": 2.23, "As_to_that_A": 2.4, "host_atoms_well_off_their_sites": 3, "over_the_lowest_form_eV": {"r²SCAN": 1.21}}], "main_hops": [{"hop": 1, "between_forms": ["J", "C"], "atoms_that_move_A": [["Si", 1.59], ["Si", 1.43], ["Si", 1.36], ["Si", 1.21], ["Si", 1.16]], "Si_at_the_top": {"height_A": 0.23, "neighbours_A": {"Ti": [2.56, 2.69, 2.78, 2.84], "Si": [2.59, 2.6, 2.61, 2.71], "As": [2.81]}, "next_atom_beyond_those_A": 3.24, "Voronoi_volume_A3": 15.9, "Bader_charge_e": -0.51}, "top_over_its_two_ends_eV": {"r²SCAN": [0.05, 1.03]}, "top_over_the_lowest_form_eV": {"r²SCAN": 1.07}}, {"hop": 2, "between_forms": ["E", "D"], "atoms_that_move_A": [["As", 2.41], ["Si", 1.64], ["Si", 1.62]], "As_at_the_top": {"height_A": 0.11, "neighbours_A": {"Si": [2.38, 2.54, 2.64, 2.7], "Ti": [2.51, 2.77, 3.04, 3.06]}, "next_atom_beyond_those_A": 3.47, "Voronoi_volume_A3": 17.0, "Bader_charge_e": -0.97}, "top_over_its_two_ends_eV": {"r²SCAN": [0.61, 1.02]}, "top_over_the_lowest_form_eV": {"r²SCAN": 1.12}}, {"hop": 3, "between_forms": ["F", "J"], "atoms_that_move_A": [["Si", 1.54]], "Si_at_the_top": {"height_A": 1.53, "neighbours_A": {"Si": [2.31, 2.48], "Ti": [2.43, 2.45, 2.57]}, "next_atom_beyond_those_A": 2.97, "Voronoi_volume_A3": 15.5, "Bader_charge_e": -0.68}, "top_over_its_two_ends_eV": {"r²SCAN": [0.57, 0.12]}, "top_over_the_lowest_form_eV": {"r²SCAN": 1.14}}, {"hop": 4, "between_forms": ["G", "H"], "atoms_that_move_A": [["As", 2.55], ["Si", 1.2]], "As_at_the_top": {"height_A": 1.51, "neighbours_A": {"Ti": [2.43, 2.51, 2.93], "Si": [2.58, 2.7, 2.77, 3.02]}, "next_atom_beyond_those_A": 3.4, "Voronoi_volume_A3": 19.1, "Bader_charge_e": -0.74}, "top_over_its_two_ends_eV": {"r²SCAN": [0.5, 0.31]}, "top_over_the_lowest_form_eV": {"r²SCAN": 1.16}}, {"hop": 5, "between_forms": ["K", "one that isn't listed"], "atoms_that_move_A": [["Si", 2.09]], "Si_at_the_top": {"height_A": 1.45, "neighbours_A": {"Si": [2.27, 2.28]}, "next_atom_beyond_those_A": 2.57, "Voronoi_volume_A3": 16.3, "Bader_charge_e": -0.74}, "top_over_the_lowest_form_eV": {"r²SCAN": 1.45}}, {"hop": 6, "between_forms": ["K", "I"], "atoms_that_move_A": [["Si", 1.57], ["Si", 1.24]], "Si_at_the_top": {"height_A": 0.43, "neighbours_A": {"Si": [2.42, 2.53, 2.53, 2.63], "Ti": [2.54, 2.56, 2.57]}, "next_atom_beyond_those_A": 3.15, "Voronoi_volume_A3": 15.1, "Bader_charge_e": -0.56}, "top_over_its_two_ends_eV": {"r²SCAN": [0.28, 0.5]}, "top_over_the_lowest_form_eV": {"r²SCAN": 1.5}}], "lowest_route_along_[1-10]": {"hops_in_a_repeat": 13, "repeat_A": {"[1-10]": 4.76, "normal to [1-10]": 0.0}, "highest_hop": 3, "migration_barrier_eV": {"r²SCAN": 1.14, "PBEsol": 1.38, "RPBE": 1.16}}, "lowest_route_along_the_normal_to_[1-10]": {"hops_in_a_repeat": 36, "repeat_A": {"[1-10]": 1.16, "normal to [1-10]": 7.52}, "highest_hop": 6, "migration_barrier_eV": {"r²SCAN": 1.5, "PBEsol": 1.79, "RPBE": 1.51}}}], "result": {"in the perfect crystal": {"migration_barrier_eV": {"r²SCAN": 0.7, "PBEsol": 0.78, "RPBE": 0.7}}, "along [1-10]": {"migration_barrier_eV": {"r²SCAN": 1.14, "PBEsol": 1.38, "RPBE": 1.16}}, "along the normal to [1-10]": {"migration_barrier_eV": {"r²SCAN": 1.5, "PBEsol": 1.79, "RPBE": 1.51}}, "segregation_energy_eV_negative_if_bound": {"r²SCAN": -1.78, "PBEsol": -1.96, "RPBE": -1.7}, "easiest_top_over_the_lowest_state_in_the_perfect_crystal_eV": {"r²SCAN": -0.64, "PBEsol": -0.58, "RPBE": -0.54}, "easiest_direction_less_the_perfect_crystal_eV": {"r²SCAN": 0.44, "PBEsol": 0.6, "RPBE": 0.46}, "agreement": "The methods agree on the sign. In r²SCAN, PBEsol and RPBE the migration barrier is higher along the boundary. They span 0.16 eV, or 27% of the largest.", "with_the_segregation_energy_counted": {"about": "That difference plus the segregation energy is the change in the activation energy of the flux that this defect carries, while it's dilute and in equilibrium with the perfect crystal. A strongly bound one soon fills its sites, and then gains less. Another defect may carry more.", "easiest_direction_less_the_perfect_crystal_eV": {"r²SCAN": -1.33, "PBEsol": -1.36, "RPBE": -1.24}, "agreement": "The methods agree on the sign. In r²SCAN, PBEsol and RPBE that flux has a lower activation energy along the boundary. They span 0.12 eV, or 9% of the largest."}, "log10_rates": {"about": "The common logarithm of (kT/h) exp(−E/kT), per second, with that migration barrier as E. The prefactor is assumed, and entropies and correlation are left out, so it may be off by a few powers of ten. It's for a defect that is already there.", "at_100_C": {"easiest direction": {"r²SCAN": -2.5, "PBEsol": -5.7, "RPBE": -2.8, "spread": 3.2}, "perfect crystal": {"r²SCAN": 3.4, "PBEsol": 2.4, "RPBE": 3.4, "spread": 1.0}}, "at_400_C": {"easiest direction": {"r²SCAN": 4.6, "PBEsol": 2.8, "RPBE": 4.5, "spread": 1.8}, "perfect crystal": {"r²SCAN": 7.9, "PBEsol": 7.3, "RPBE": 7.9, "spread": 0.6}}}}, "structures": {"of": "As in place of Si, with one Si vacancy, at the boundary, relaxed in r²SCAN", "cell_A": [[9.5151, 0.0, 0.0], [3.6002, 7.5218, 0.0], [0.0, 0.0, 28.5201]], "boundary_at_z_A": 14.26, "symbols": "Ti Ti Ti Ti Ti Ti Ti Ti Si Si Si Si Si Si Si Si Si Si Si Si Ti Ti Ti Ti Ti Ti Ti Ti Ti Ti Ti Ti Ti Ti Ti Ti Ti Ti Ti Ti Ti Ti Ti Ti Ti Ti Ti Ti Ti Ti Ti Ti Ti Ti Ti Ti Ti Ti Ti Ti Si Si Si Si Si Si Si Si Si Si Si Si Si Si Si Si Si Si Si Si Si Si Si Si Si Si Si Si Si Si Si Si Si Si Si Si Si Si Si Si Si Si Si Si Si Si Si Si Si Si Si Si Si Si Si Si Si Si Si Si Si Si Si Si Si Si Si Si Si Si Si Si Si Si Si Si Si Si Si Si Si Si As", "lowest_form_A": [[-0.02, 3.61, 1.32], [1.09, 0.76, 1.96], [3.6, 1.86, 27.32], [2.4, 4.92, 28.02], [4.74, 3.61, 1.32], [5.85, 0.76, 1.96], [8.36, 1.86, 27.32], [7.16, 4.92, 28.02], [0.09, 6.03, 0.62], [2.33, 2.71, 0.8], [2.41, 7.12, 0.99], [1.09, 3.11, 26.73], [-0.12, 5.99, 26.88], [1.19, 0.91, 28.02], [4.85, 6.03, 0.62], [7.09, 2.71, 0.8], [7.17, 7.12, 0.99], [5.85, 3.11, 26.73], [4.64, 5.99, 26.88], [5.94, 0.91, 28.02], [2.36, 7.07, 3.68], [3.5, 4.18, 4.33], [1.13, 2.99, 6.08], [2.3, 0.1, 6.67], [3.51, 6.42, 8.42], [-0.08, 3.53, 9.04], [2.32, 2.31, 10.84], [2.33, 6.91, 11.32], [-0.19, 5.79, 13.16], [1.06, 2.7, 13.73], [3.69, 3.72, 15.49], [2.59, 6.73, 16.18], [1.3, 0.39, 17.89], [0.16, 3.31, 18.52], [2.48, 4.52, 20.28], [1.31, 7.43, 20.88], [0.06, 1.12, 22.63], [3.64, 4.04, 23.25], [1.26, 5.24, 24.97], [1.22, 0.69, 25.58], [7.12, 7.07, 3.68], [8.26, 4.19, 4.33], [5.89, 2.99, 6.07], [7.05, 0.1, 6.66], [8.26, 6.42, 8.42], [4.68, 3.52, 9.03], [7.01, 2.35, 10.75], [7.07, 6.95, 11.4], [4.62, 5.71, 13.12], [6.01, 2.68, 13.73], [8.45, 3.87, 15.64], [7.35, 6.66, 16.26], [6.03, 0.43, 17.93], [4.89, 3.31, 18.55], [7.23, 4.53, 20.31], [6.06, 7.43, 20.89], [4.82, 1.13, 22.64], [8.4, 4.04, 23.24], [6.01, 5.24, 24.97], [5.98, 0.69, 25.58], [2.34, 4.87, 2.14], [3.52, 1.91, 2.78], [0.02, 5.93, 3.02], [1.15, 3.09, 3.53], [1.1, 0.74, 4.51], [1.13, 5.35, 5.15], [3.54, 1.84, 5.29], [3.55, 6.46, 5.87], [3.48, 4.15, 6.88], [-0.11, 1.25, 7.46], [1.16, 5.26, 7.65], [2.33, 2.37, 8.25], [2.26, 0.05, 9.23], [2.26, 4.67, 9.85], [-0.05, 1.17, 9.97], [-0.04, 5.8, 10.58], [-0.12, 3.55, 11.61], [1.06, 0.51, 12.14], [2.36, 4.54, 12.43], [2.22, 6.76, 13.75], [3.64, 1.58, 17.11], [1.34, 4.82, 15.02], [1.24, 0.35, 15.17], [1.38, 2.58, 16.32], [0.17, 5.6, 17.02], [2.52, 4.4, 17.71], [2.53, 6.74, 18.73], [2.54, 2.14, 19.3], [0.08, 5.66, 19.51], [0.07, 1.05, 20.07], [0.12, 3.37, 21.08], [3.7, 6.28, 21.66], [2.42, 2.28, 21.85], [1.25, 5.18, 22.42], [1.3, 7.49, 23.43], [1.28, 2.88, 24.04], [3.6, 6.41, 24.19], [3.57, 1.79, 24.77], [3.63, 4.05, 25.82], [2.41, 7.05, 26.36], [7.09, 4.87, 2.14], [8.27, 1.91, 2.77], [4.77, 5.93, 3.02], [5.9, 3.09, 3.52], [5.85, 0.74, 4.51], [5.89, 5.36, 5.15], [8.29, 1.84, 5.29], [8.31, 6.47, 5.87], [8.24, 4.16, 6.87], [4.64, 1.26, 7.46], [5.91, 5.26, 7.64], [7.09, 2.38, 8.21], [7.0, 0.07, 9.21], [7.03, 4.69, 9.82], [4.69, 1.16, 9.98], [4.72, 5.78, 10.57], [4.66, 3.52, 11.6], [5.87, 0.55, 12.11], [7.1, 4.58, 12.4], [8.37, 1.62, 12.64], [6.85, 6.97, 13.88], [8.27, 1.49, 14.91], [6.14, 4.83, 14.98], [5.85, 0.41, 15.24], [6.05, 2.61, 16.35], [4.88, 5.54, 16.95], [8.39, 1.54, 17.29], [7.24, 4.41, 17.78], [7.29, 6.77, 18.76], [7.24, 2.16, 19.38], [4.84, 5.67, 19.49], [4.81, 1.06, 20.1], [4.87, 3.38, 21.1], [8.46, 6.29, 21.68], [7.18, 2.27, 21.87], [6.0, 5.18, 22.43], [6.06, 7.5, 23.43], [6.03, 2.89, 24.06], [8.35, 6.41, 24.2], [8.34, 1.78, 24.77], [8.39, 4.05, 25.82], [7.17, 7.05, 26.36], [3.52, 1.92, 13.24]], "top_of_the_easiest_route_A": [[-0.02, 3.61, 1.32], [1.09, 0.76, 1.96], [3.6, 1.86, 27.32], [2.4, 4.92, 28.02], [4.74, 3.61, 1.32], [5.85, 0.76, 1.96], [8.36, 1.86, 27.32], [7.16, 4.92, 28.02], [0.09, 6.03, 0.62], [2.33, 2.71, 0.8], [2.41, 7.12, 0.99], [1.09, 3.11, 26.73], [-0.12, 5.99, 26.88], [1.19, 0.91, 28.02], [4.85, 6.03, 0.62], [7.09, 2.71, 0.8], [7.17, 7.12, 0.99], [5.85, 3.11, 26.73], [4.64, 5.99, 26.88], [5.94, 0.91, 28.02], [2.38, 7.05, 3.67], [3.53, 4.15, 4.31], [1.18, 2.94, 6.05], [2.35, 0.04, 6.65], [3.58, 6.35, 8.39], [0.01, 3.43, 8.98], [2.31, 2.26, 10.71], [2.35, 6.75, 11.27], [0.04, 5.62, 12.99], [1.2, 2.67, 13.82], [3.6, 3.94, 15.59], [2.53, 6.81, 16.2], [1.21, 0.5, 17.95], [0.05, 3.38, 18.55], [2.41, 4.6, 20.31], [1.24, 7.48, 20.88], [0.02, 1.17, 22.65], [3.6, 4.08, 23.26], [1.24, 5.26, 24.97], [1.2, 0.7, 25.58], [7.14, 7.04, 3.67], [8.29, 4.15, 4.31], [5.94, 2.94, 6.06], [7.1, 0.05, 6.63], [8.32, 6.35, 8.39], [4.75, 3.45, 9.02], [7.18, 2.2, 10.83], [7.24, 6.73, 11.29], [4.74, 5.94, 13.09], [5.85, 2.72, 13.8], [8.36, 3.94, 15.51], [7.23, 6.82, 16.24], [5.96, 0.49, 17.88], [4.82, 3.39, 18.57], [7.17, 4.58, 20.29], [6.0, 7.49, 20.9], [4.78, 1.16, 22.64], [8.35, 4.08, 23.25], [6.0, 5.26, 24.97], [5.96, 0.7, 25.58], [2.35, 4.86, 2.14], [3.52, 1.89, 2.77], [0.03, 5.92, 3.02], [1.17, 3.07, 3.51], [1.13, 0.71, 4.5], [1.17, 5.31, 5.13], [3.58, 1.8, 5.28], [3.6, 6.42, 5.84], [3.54, 4.1, 6.86], [-0.06, 1.19, 7.4], [1.22, 5.21, 7.62], [2.41, 2.29, 8.18], [2.32, 0.0, 9.23], [2.37, 4.59, 9.78], [0.04, 1.03, 9.88], [0.07, 5.69, 10.48], [-0.04, 3.45, 11.55], [2.58, 4.39, 12.49], [2.82, 1.01, 12.73], [2.28, 6.66, 13.73], [3.71, 1.56, 14.79], [1.25, 4.88, 15.06], [1.28, 2.73, 16.42], [0.04, 5.64, 17.01], [3.54, 1.66, 17.23], [2.42, 4.5, 17.78], [2.46, 6.85, 18.73], [2.44, 2.23, 19.39], [0.02, 5.73, 19.51], [-0.01, 1.12, 20.11], [0.06, 3.43, 21.1], [3.64, 6.34, 21.69], [2.37, 2.33, 21.88], [1.19, 5.22, 22.44], [1.27, 7.53, 23.43], [1.24, 2.91, 24.07], [3.57, 6.44, 24.2], [3.55, 1.81, 24.78], [3.61, 4.06, 25.83], [2.4, 7.06, 26.37], [7.1, 4.86, 2.14], [8.28, 1.89, 2.76], [4.8, 5.92, 3.02], [5.93, 3.07, 3.51], [5.88, 0.71, 4.5], [5.92, 5.31, 5.14], [8.32, 1.8, 5.26], [8.35, 6.42, 5.85], [8.29, 4.1, 6.85], [4.71, 1.19, 7.46], [5.98, 5.2, 7.64], [7.15, 2.3, 8.23], [7.07, 0.0, 9.17], [7.1, 4.56, 9.81], [4.79, 1.09, 10.0], [4.82, 5.72, 10.57], [4.72, 3.43, 11.58], [5.89, 0.51, 12.23], [7.31, 4.33, 12.5], [9.39, 1.13, 12.36], [7.34, 6.48, 13.78], [8.23, 1.59, 14.59], [5.98, 4.89, 15.07], [5.92, 0.4, 15.06], [6.01, 2.7, 16.4], [4.82, 5.62, 17.08], [8.28, 1.67, 17.12], [7.18, 4.49, 17.74], [7.22, 6.84, 18.75], [7.2, 2.21, 19.34], [4.77, 5.73, 19.56], [4.76, 1.11, 20.08], [4.81, 3.42, 21.11], [8.4, 6.33, 21.68], [7.13, 2.33, 21.86], [5.96, 5.22, 22.43], [6.03, 7.53, 23.44], [6.0, 2.91, 24.06], [8.33, 6.44, 24.2], [8.31, 1.81, 24.78], [8.37, 4.06, 25.83], [7.16, 7.06, 26.37], [1.21, 0.37, 15.34]]}, "run_times": ["search for forms and paths on the learned potential PET-MAD, 4 runs (143 atoms): 41 to 3,741 s each on 16 vCPUs (AMD EPYC 9755, Intel Xeon).", "r²SCAN relaxations of forms, paths and saddles in the DFT code, 44 runs (143 atoms): 18 to 196 s each on one H100.", "force constants on the learned potential PET-MAD, from which DFT's optimiser starts, 38 runs (143 atoms): 37 to 410 s each on 8 vCPUs (AMD EPYC, AMD EPYC 9755, Intel Xeon).", "search for forms and paths on the learned potential PET-MAD, 33 runs (95 to 143 atoms): 3 to 1,790 s each on 8 vCPUs (AMD EPYC, AMD EPYC 9755, Intel Xeon).", "r²SCAN relaxations of forms, paths and saddles in the DFT code, 11 runs (95 to 143 atoms): 106 to 7,037 s each on 8 vCPUs (AMD EPYC, AMD EPYC 9755).", "r²SCAN single point, with a search for lower electronic states, in the DFT code, 18 runs (143 to 144 atoms): 29 to 43 s each on one H100.", "PBEsol stresses of the perfect crystal, for its lattice, in the DFT code (6 atoms): 76 s on 16 vCPUs (AMD EPYC).", "PBEsol single point, with a search for lower electronic states, in the DFT code, 7 runs (143 to 144 atoms): 19 to 28 s each on one H100.", "RPBE stresses of the perfect crystal, for its lattice, in the DFT code (6 atoms): 59 s on 16 vCPUs (AMD EPYC).", "RPBE single point, with a search for lower electronic states, in the DFT code, 7 runs (143 to 144 atoms): 17 to 30 s each on one H100.", "r²SCAN single point, with a search for lower electronic states, in the DFT code, 8 runs (95 to 96 atoms): 285 to 710 s each on 8 vCPUs (AMD EPYC, AMD EPYC 9755, Intel Xeon Platinum 8488C).", "PBEsol single point, with a search for lower electronic states, in the DFT code, 4 runs (95 to 96 atoms): 106 to 202 s each on 8 vCPUs (AMD EPYC, Intel Xeon).", "RPBE single point, with a search for lower electronic states, in the DFT code, 4 runs (95 to 96 atoms): 94 to 149 s each on 8 vCPUs (AMD EPYC, AMD EPYC 9755)."]}